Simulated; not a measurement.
{"series": "Ordered monolayers: R = dodecyl; bare Ta(110); 3.72 molecules per nm²", "what_changes": "the head", "about": "These values are gathered from the members' own records, and the series may have further members that aren't given here. A pair of members is compared in the methods that have both. The methods disagree on it if two put it in opposite orders, each by more than any stated margin, and it's otherwise too close to tell if one is within that margin. Signs are counted likewise. A percentage is null where the mean size is within the margin. Agreement between methods doesn't show that they're right.", "quantities": [{"quantity": "the energy of the equation, per molecule, in eV", "methods_and_checks": ["Plane-wave PAW DFT in VASP 6.6.1, at 0 K with no vibrations. rev-vdW-DF2 relaxed the structures, and r²SCAN+rVV10, optB88-vdW and BEEF-vdW are single points on those. These calculations missed our marks against measured monolayers, as their changes of work function are off by 69 to 87%, mostly too negative, and their energies are unchecked. A second, harder search of 55 random layers found a packing over 0.1 eV lower for 3 of them, by up to 0.3 eV (16%). It moved their changes of work function, which depend strongly on the packing, by about 0.14 eV (12%) on average, and by up to 1.6 eV."], "members": [{"member": "R–COOH → RCOO* + ½ H₂", "note": "A carboxylate has bent over, and binds through its carbon too, with two single C–O bonds. Its dipole is unlike the upright form's.", "rev-vdW-DF2": -4.43, "r²SCAN+rVV10": -4.83, "optB88-vdW": -4.84, "BEEF-vdW": -3.71}, {"member": "R–C≡CH → RCC* + ½ H₂", "rev-vdW-DF2": -4.94, "r²SCAN+rVV10": -5.39, "optB88-vdW": -5.16, "BEEF-vdW": -4.35}, {"member": "R–NH₂ → RNH₂*", "rev-vdW-DF2": -1.98, "r²SCAN+rVV10": -2.09, "optB88-vdW": -2.38, "BEEF-vdW": -1.51}, {"member": "R–OH → RO* + ½ H₂", "rev-vdW-DF2": -3.16, "r²SCAN+rVV10": -3.39, "optB88-vdW": -3.58, "BEEF-vdW": -2.62}, {"member": "R–PO(OH)₂ → RPO₃* + H₂", "rev-vdW-DF2": -4.93, "r²SCAN+rVV10": -5.33, "optB88-vdW": -5.46, "BEEF-vdW": -4.45}, {"member": "R–PO(OH)₂ → RPO₃H* + ½ H₂", "rev-vdW-DF2": -4.05, "r²SCAN+rVV10": -4.34, "optB88-vdW": -4.56, "BEEF-vdW": -3.45}, {"member": "R–SH → RS* + ½ H₂", "rev-vdW-DF2": -3.73, "r²SCAN+rVV10": -4.05, "optB88-vdW": -4.02, "BEEF-vdW": -3.31}, {"member": "R–SO₃H → RSO₃* + ½ H₂", "rev-vdW-DF2": -3.45, "r²SCAN+rVV10": -3.72, "optB88-vdW": -4.0, "BEEF-vdW": -3.02}], "agreement": {"margin": 0.1, "all methods": {"on_each_member's_sign": {"agree": 8, "disagree": 0}, "on_each_pair's_order": {"agree": 26, "disagree": 0, "too_close_to_tell": 2}}, "r²SCAN+rVV10 against rev-vdW-DF2": {"on_each_member's_sign": {"agree": 8, "disagree": 0}, "on_each_pair's_order": {"agree": 27, "disagree": 0, "too_close_to_tell": 1}, "mean_difference": -0.309, "mean_absolute_difference_as_percent_of_the_mean_size": 8.1, "mean_absolute_difference_in_changes_between_members_as_percent_of_their_mean_size": 11.1}, "optB88-vdW against rev-vdW-DF2": {"on_each_member's_sign": {"agree": 8, "disagree": 0}, "on_each_pair's_order": {"agree": 26, "disagree": 0, "too_close_to_tell": 2}, "mean_difference": -0.416, "mean_absolute_difference_as_percent_of_the_mean_size": 10.9, "mean_absolute_difference_in_changes_between_members_as_percent_of_their_mean_size": 11.7}, "BEEF-vdW against rev-vdW-DF2": {"on_each_member's_sign": {"agree": 8, "disagree": 0}, "on_each_pair's_order": {"agree": 27, "disagree": 0, "too_close_to_tell": 1}, "mean_difference": 0.531, "mean_absolute_difference_as_percent_of_the_mean_size": 13.9, "mean_absolute_difference_in_changes_between_members_as_percent_of_their_mean_size": 10.3}}}, {"quantity": "the change of work function, in eV", "methods_and_checks": ["Plane-wave PAW DFT in VASP 6.6.1, at 0 K with no vibrations. rev-vdW-DF2 relaxed the structures, and r²SCAN+rVV10, optB88-vdW and BEEF-vdW are single points on those. These calculations missed our marks against measured monolayers, as their changes of work function are off by 69 to 87%, mostly too negative, and their energies are unchecked. A second, harder search of 55 random layers found a packing over 0.1 eV lower for 3 of them, by up to 0.3 eV (16%). It moved their changes of work function, which depend strongly on the packing, by about 0.14 eV (12%) on average, and by up to 1.6 eV."], "members": [{"member": "R–COOH → RCOO* + ½ H₂", "note": "A carboxylate has bent over, and binds through its carbon too, with two single C–O bonds. Its dipole is unlike the upright form's.", "rev-vdW-DF2": -1.35, "r²SCAN+rVV10": -1.52, "optB88-vdW": -1.29, "BEEF-vdW": -1.26}, {"member": "R–C≡CH → RCC* + ½ H₂", "rev-vdW-DF2": -1.01, "r²SCAN+rVV10": -1.14, "optB88-vdW": -0.97, "BEEF-vdW": -0.93}, {"member": "R–NH₂ → RNH₂*", "rev-vdW-DF2": -2.57, "r²SCAN+rVV10": -2.73, "optB88-vdW": -2.58, "BEEF-vdW": -2.56}, {"member": "R–OH → RO* + ½ H₂", "rev-vdW-DF2": -2.1, "r²SCAN+rVV10": -2.26, "optB88-vdW": -2.08, "BEEF-vdW": -2.06}, {"member": "R–PO(OH)₂ → RPO₃* + H₂", "rev-vdW-DF2": -2.43, "r²SCAN+rVV10": -2.62, "optB88-vdW": -2.38, "BEEF-vdW": -2.33}, {"member": "R–PO(OH)₂ → RPO₃H* + ½ H₂", "rev-vdW-DF2": -2.36, "r²SCAN+rVV10": -2.53, "optB88-vdW": -2.33, "BEEF-vdW": -2.3}, {"member": "R–SH → RS* + ½ H₂", "rev-vdW-DF2": -2.11, "r²SCAN+rVV10": -2.27, "optB88-vdW": -2.08, "BEEF-vdW": -2.04}, {"member": "R–SO₃H → RSO₃* + ½ H₂", "rev-vdW-DF2": -2.74, "r²SCAN+rVV10": -2.95, "optB88-vdW": -2.72, "BEEF-vdW": -2.66}], "agreement": {"margin": 0.3, "all methods": {"on_each_member's_sign": {"agree": 8, "disagree": 0}, "on_each_pair's_order": {"agree": 19, "disagree": 0, "too_close_to_tell": 9}}, "r²SCAN+rVV10 against rev-vdW-DF2": {"on_each_member's_sign": {"agree": 8, "disagree": 0}, "on_each_pair's_order": {"agree": 21, "disagree": 0, "too_close_to_tell": 7}, "mean_difference": -0.169, "mean_absolute_difference_as_percent_of_the_mean_size": 8.1, "mean_absolute_difference_in_changes_between_members_as_percent_of_their_mean_size": 3.9}, "optB88-vdW against rev-vdW-DF2": {"on_each_member's_sign": {"agree": 8, "disagree": 0}, "on_each_pair's_order": {"agree": 19, "disagree": 0, "too_close_to_tell": 9}, "mean_difference": 0.03, "mean_absolute_difference_as_percent_of_the_mean_size": 1.6, "mean_absolute_difference_in_changes_between_members_as_percent_of_their_mean_size": 3.6}, "BEEF-vdW against rev-vdW-DF2": {"on_each_member's_sign": {"agree": 8, "disagree": 0}, "on_each_pair's_order": {"agree": 19, "disagree": 0, "too_close_to_tell": 9}, "mean_difference": 0.0662, "mean_absolute_difference_as_percent_of_the_mean_size": 3.2, "mean_absolute_difference_in_changes_between_members_as_percent_of_their_mean_size": 4.9}}}]}